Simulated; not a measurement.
{"material": "P6₃mc BeO(10-10) on Pnma GeS(100)", "family": "junctions of semiconductors and insulators", "design": {"substrate": "GeS", "film": "BeO", "fit": 1}, "method": "One abrupt interface between two stoichiometric slabs in vacuum, at 0 K, with the film strained to the substrate. Indices are on the axes of each space group's standard setting. Each crystal was relaxed beforehand in r²SCAN+rVV10 in VASP. The learned potential PET-MAD ranked its faces and endings, and with D3 chose the arrangement, and but for magnetic metals and some other magnets set the film's thinning and inner displacements and each slab's far face, which DFT holds as they are. r²SCAN+rVV10 in our DFT code (PAW, 480 eV, dipole correction) relaxed up to 6 Å on each side of the interface, and the same atoms of each slab alone, for up to three pairs of endings. The values are those of the pair with the highest work of separation less the cost of its two cuts, which is the potential's less what the bare slabs gain in DFT. Band edges are those of the unstrained bulk crystals in HSE06, plus any spin–orbit shift from r²SCAN in VASP, lined up by the atoms' potentials in each slab's middle, and followed to the interface along any field there.", "check_against_measurements": {"summary": "The valence offsets were compared with published measurements on 103 pairs, whatever face was measured, and the conduction offsets on 40, many of them derived from measured gaps. They were 0.91 and 0.93 eV off (root mean square). Half of the valence offsets were within 0.38 eV, but 19 missed by over 1 eV, and the worst by 3.9 eV. Sorted afterwards, those with a face that is said to be made neutral by a partly filled plane, or with a warning of a field, did no better than predicting no change, and those with a gap of over 6 eV were about 1.2 eV off. The work and the dipole are unchecked. About a fifth of the library was added after this comparison: most of its magnets, ordered alloys and semimetals, every crystal of over 24 atoms, and those with Pr, Nd or a noble gas.", "properties": {"valence offset": {"bar": "missed, with a mean error in a change of 0.92 eV, against a bar of 0.35 and 1.76 for predicting no change", "least_change_taken_as_resolved": "0.95 eV"}, "conduction offset": {"bar": "missed, with a mean error in a change of 0.70 eV, against a bar of 0.35 and 1.42 for predicting no change", "least_change_taken_as_resolved": "0.95 eV"}}}, "warnings": ["Nothing tests how far the two crystals would react in time, or whether this interface could be grown. Other faces, endings or oxygen contents can give very different values."], "substrate": {"formula": "GeS", "space_group": "Pnma", "lattice_lengths_A": [10.519, 3.602, 4.409], "face": "(100)", "cells_in_the_ending": 1, "outer_planes_before_relaxing": "GeS, GeS at 2.5 Å", "on_the_relaxed_bare_face": "each element's outermost atom lies at a depth of 0.0 Å for Ge and 0.3 Å for S", "hse06_gap_eV": 1.69, "r2scan_rvv10_gap_without_spin_orbit_coupling_eV": 1.3, "spin_orbit_coupling_included": true, "bare_ionisation_energy_eV": 5.16, "bare_electron_affinity_eV": 3.47}, "film": {"formula": "BeO", "space_group": "P6_3mc", "lattice_lengths_A": [2.689, 2.689, 4.366], "face": "(10-10)", "cells_in_the_ending": 1, "outer_planes_before_relaxing": "BeO, BeO at 0.8 Å, BeO at 2.3 Å", "on_the_relaxed_bare_face": "each element's outermost atom lies at a depth of 0.0 Å for O and 0.2 Å for Be", "note": "The lattice lengths are the unstrained crystal's, and the bare levels the strained film's.", "hse06_gap_eV": 9.59, "r2scan_rvv10_gap_without_spin_orbit_coupling_eV": 8.51, "spin_orbit_coupling_included": false, "bare_ionisation_energy_eV": 8.51, "bare_electron_affinity_eV": -1.09}, "fit": "4 cells of BeO(10-10) on 3 of GeS(100), with [0001] along [001], in 47.6 Å² and 172 atoms; the film is strained by +1.0% and +0.5% in the plane and −0.2% along its normal", "values": {"valence_offset_eV": -3.88, "conduction_offset_eV": 4.03, "work_of_separation_J_per_m2": 0.42, "shortest_distance_across_A": 2.85, "interface_dipole_eV": -0.52, "alignment": "straddling (type I), with the lower conduction edge in GeS and the higher valence edge in GeS"}, "standard_errors": {}, "definitions": {"valence_offset_eV": "The film's valence edge less the substrate's.", "conduction_offset_eV": "The film's conduction edge less the substrate's.", "work_of_separation_J_per_m2": "The energy to part the interface into two relaxed slabs, with the film still strained.", "shortest_distance_across_A": "The shortest distance between an atom of the substrate and one of the film.", "interface_dipole_eV": "How far joining raises the film's levels against the substrate's, from where a common vacuum level puts them."}, "search": ["the learned potential PET-MAD, with D3's dispersion, relaxed 32 placings, and has a work of separation of 0.53 J/m² for this one", "GeS ends, before relaxing and in one cell of its face, in GeS, GeS at 2.5 Å", "BeO ends, before relaxing and in one cell of its face, in BeO, BeO at 0.8 Å, BeO at 2.3 Å"], "other_endings": [], "bonding": "shortest distance across 2.85 Å (O–Ge, the film's atom first); contacts within 1.17 times their covalent radii and 0.7 Å of both atoms' shortest: none", "structure": {"cell_A": [[0.0, 4.409, 0.0], [-10.806, 0.0, 0.0], [0.0, 0.0, 56.0]], "symbols": "Ge S S Ge Ge S S Ge Ge S S Ge Ge S S Ge Ge S S Ge Ge S S Ge Ge S S Ge Ge S S Ge Ge S S Ge Ge S S Ge Ge S S Ge Ge S S Ge Ge S S Ge Ge S S Ge Ge S S Ge Be O Be O Be O Be O Be O Be O Be O Be O Be O Be O Be O Be O Be O Be O Be O Be O Be O Be O Be O Be O Be O Be O Be O Be O Be O Be O Be O Be O Be O Be O Be O Be O Be O Be O Be O Be O Be O Be O Be O Be O Be O Be O Be O Be O Be O Be O Be O Be O Be O Be O Be O Be O Be O Be O Be O Be O", "substrate_atoms": 60, "positions_from_the_learned_potential_A": [[-4.5, 2.65, 7.42], [-6.3, 4.25, 7.73], [-4.5, 2.06, 9.76], [-6.3, 0.46, 10.06], [-4.5, 3.83, 12.79], [-6.3, 2.24, 13.08], [-4.5, 0.03, 15.15], [-6.3, 1.63, 15.45], [-4.5, 2.78, 18.04], [-6.3, 4.38, 18.34], [-4.5, 2.17, 20.41], [-6.3, 0.58, 20.7], [-4.5, 3.83, 23.3], [-6.3, 2.24, 23.6], [-4.5, 0.03, 25.67], [-6.3, 1.63, 25.96], [-4.48, 2.74, 28.73], [-6.28, 4.35, 28.9], [-4.48, 2.15, 31.1], [-6.27, 0.49, 31.31], [-0.9, 2.65, 7.42], [-2.7, 4.25, 7.73], [-0.9, 2.06, 9.76], [-2.7, 0.46, 10.06], [-0.9, 3.83, 12.79], [-2.7, 2.24, 13.08], [-0.9, 0.03, 15.15], [-2.7, 1.63, 15.45], [-0.9, 2.78, 18.04], [-2.7, 4.38, 18.34], [-0.9, 2.17, 20.41], [-2.7, 0.58, 20.7], [-0.9, 3.83, 23.3], [-2.7, 2.24, 23.6], [-0.9, 0.03, 25.67], [-2.7, 1.63, 25.96], [-0.88, 2.74, 28.73], [-2.68, 4.36, 28.93], [-0.87, 2.16, 31.1], [-2.67, 0.51, 31.33], [-8.11, 2.65, 7.42], [-9.9, 4.25, 7.73], [-8.1, 2.06, 9.76], [-9.9, 0.46, 10.06], [-8.1, 3.83, 12.79], [-9.91, 2.24, 13.08], [-8.1, 0.03, 15.15], [-9.91, 1.63, 15.45], [-8.1, 2.78, 18.04], [-9.91, 4.38, 18.34], [-8.1, 2.17, 20.41], [-9.91, 0.58, 20.7], [-8.1, 3.83, 23.3], [-9.91, 2.24, 23.6], [-8.1, 0.03, 25.67], [-9.91, 1.63, 25.96], [-8.08, 2.73, 28.72], [-9.88, 4.35, 28.91], [-8.08, 2.13, 31.09], [-9.89, 0.5, 31.31], [-10.64, 1.39, 48.36], [-10.63, 2.88, 48.58], [-9.28, 3.44, 47.96], [-9.28, 0.7, 47.9], [-9.28, 1.26, 46.27], [-9.28, 2.9, 46.3], [-10.63, 3.44, 45.55], [-10.63, 0.7, 45.55], [-10.63, 1.25, 44.0], [-10.63, 2.91, 44.0], [-9.28, 3.45, 43.23], [-9.28, 0.71, 43.22], [-9.28, 1.25, 41.67], [-9.28, 2.91, 41.67], [-10.63, 3.45, 40.9], [-10.63, 0.71, 40.9], [-10.63, 1.25, 39.35], [-10.63, 2.91, 39.35], [-9.28, 3.45, 38.58], [-9.28, 0.71, 38.58], [-9.29, 1.24, 37.03], [-9.28, 2.91, 37.01], [-7.93, 3.47, 36.31], [-7.93, 0.7, 36.27], [-10.64, 1.23, 34.65], [-10.63, 2.9, 34.67], [-9.29, 3.58, 34.21], [-9.28, 0.68, 34.01], [-2.53, 1.39, 48.36], [-2.53, 2.88, 48.58], [-1.18, 3.44, 47.96], [-1.18, 0.7, 47.9], [-1.18, 1.26, 46.27], [-1.18, 2.9, 46.3], [-2.53, 3.44, 45.55], [-2.53, 0.7, 45.55], [-2.53, 1.25, 44.0], [-2.53, 2.91, 44.0], [-1.18, 3.45, 43.23], [-1.18, 0.71, 43.22], [-1.18, 1.25, 41.67], [-1.18, 2.91, 41.67], [-2.53, 3.45, 40.9], [-2.53, 0.71, 40.9], [-2.53, 1.25, 39.35], [-2.53, 2.91, 39.35], [-1.18, 3.45, 38.58], [-1.18, 0.71, 38.58], [-1.18, 1.24, 37.03], [-1.18, 2.9, 37.01], [-10.64, 3.47, 36.31], [-10.64, 0.7, 36.27], [-2.53, 1.22, 34.65], [-2.53, 2.89, 34.66], [-1.18, 3.57, 34.19], [-1.18, 0.66, 33.99], [-5.23, 1.39, 48.36], [-5.23, 2.88, 48.58], [-3.88, 3.44, 47.96], [-3.88, 0.7, 47.9], [-3.88, 1.26, 46.27], [-3.88, 2.9, 46.3], [-5.23, 3.44, 45.55], [-5.23, 0.7, 45.55], [-5.23, 1.25, 44.0], [-5.23, 2.91, 44.0], [-3.88, 3.45, 43.23], [-3.88, 0.71, 43.22], [-3.88, 1.25, 41.67], [-3.88, 2.91, 41.67], [-5.23, 3.45, 40.9], [-5.23, 0.71, 40.9], [-5.23, 1.25, 39.35], [-5.23, 2.91, 39.35], [-3.88, 3.45, 38.58], [-3.88, 0.71, 38.58], [-3.88, 1.24, 37.03], [-3.88, 2.9, 37.01], [-2.53, 3.47, 36.3], [-2.53, 0.69, 36.27], [-5.23, 1.23, 34.65], [-5.23, 2.9, 34.67], [-3.88, 3.57, 34.2], [-3.88, 0.66, 34.0], [-7.93, 1.39, 48.36], [-7.93, 2.88, 48.58], [-6.58, 3.44, 47.96], [-6.58, 0.7, 47.9], [-6.58, 1.26, 46.27], [-6.58, 2.9, 46.3], [-7.93, 3.44, 45.55], [-7.93, 0.7, 45.55], [-7.93, 1.25, 44.0], [-7.93, 2.91, 44.0], [-6.58, 3.45, 43.23], [-6.58, 0.71, 43.22], [-6.58, 1.25, 41.67], [-6.58, 2.91, 41.67], [-7.93, 3.45, 40.9], [-7.93, 0.71, 40.9], [-7.93, 1.25, 39.35], [-7.93, 2.91, 39.35], [-6.58, 3.45, 38.58], [-6.58, 0.71, 38.58], [-6.58, 1.24, 37.03], [-6.58, 2.91, 37.01], [-5.23, 3.47, 36.31], [-5.23, 0.7, 36.27], [-7.94, 1.24, 34.65], [-7.93, 2.91, 34.67], [-6.58, 3.59, 34.21], [-6.58, 0.68, 34.01]], "relaxed_positions_A": [[-4.5, 2.65, 7.42], [-6.3, 4.25, 7.73], [-4.5, 2.06, 9.76], [-6.3, 0.46, 10.06], [-4.5, 3.83, 12.79], [-6.3, 2.24, 13.08], [-4.5, 0.03, 15.15], [-6.3, 1.63, 15.45], [-4.5, 2.78, 18.04], [-6.3, 4.38, 18.34], [-4.5, 2.17, 20.41], [-6.3, 0.58, 20.7], [-4.5, 3.83, 23.3], [-6.3, 2.24, 23.6], [-4.5, 0.03, 25.67], [-6.3, 1.63, 25.96], [-4.5, 2.72, 28.65], [-6.3, 4.33, 28.85], [-4.5, 2.1, 31.03], [-6.29, 0.46, 31.22], [-0.9, 2.65, 7.42], [-2.7, 4.25, 7.73], [-0.9, 2.06, 9.76], [-2.7, 0.46, 10.06], [-0.9, 3.83, 12.79], [-2.7, 2.24, 13.08], [-0.9, 0.03, 15.15], [-2.7, 1.63, 15.45], [-0.9, 2.78, 18.04], [-2.7, 4.38, 18.34], [-0.9, 2.17, 20.41], [-2.7, 0.58, 20.7], [-0.9, 3.83, 23.3], [-2.7, 2.24, 23.6], [-0.9, 0.03, 25.67], [-2.7, 1.63, 25.96], [-0.9, 2.72, 28.65], [-2.7, 4.34, 28.87], [-0.89, 2.12, 31.03], [-2.69, 0.49, 31.23], [-8.11, 2.65, 7.42], [-9.9, 4.25, 7.73], [-8.1, 2.06, 9.76], [-9.9, 0.46, 10.06], [-8.1, 3.83, 12.79], [-9.91, 2.24, 13.08], [-8.1, 0.03, 15.15], [-9.91, 1.63, 15.45], [-8.1, 2.78, 18.04], [-9.91, 4.38, 18.34], [-8.1, 2.17, 20.41], [-9.91, 0.58, 20.7], [-8.1, 3.83, 23.3], [-9.91, 2.24, 23.6], [-8.1, 0.03, 25.67], [-9.91, 1.63, 25.96], [-8.1, 2.71, 28.65], [-9.9, 4.33, 28.86], [-8.1, 2.09, 31.04], [-9.91, 0.47, 31.22], [-10.64, 1.41, 48.39], [-10.64, 2.9, 48.61], [-9.28, 3.46, 47.99], [-9.29, 0.72, 47.93], [-9.28, 1.28, 46.3], [-9.29, 2.93, 46.33], [-10.64, 3.46, 45.58], [-10.64, 0.72, 45.58], [-10.64, 1.27, 44.02], [-10.64, 2.93, 44.03], [-9.28, 3.47, 43.25], [-9.28, 0.73, 43.25], [-9.28, 1.27, 41.7], [-9.28, 2.93, 41.7], [-10.64, 3.47, 40.93], [-10.64, 0.73, 40.93], [-10.64, 1.27, 39.38], [-10.64, 2.93, 39.38], [-9.28, 3.47, 38.61], [-9.28, 0.73, 38.61], [-9.29, 1.26, 37.05], [-9.29, 2.93, 37.04], [-7.93, 3.49, 36.32], [-7.93, 0.73, 36.3], [-10.64, 1.25, 34.65], [-10.63, 2.93, 34.69], [-9.28, 3.6, 34.2], [-9.28, 0.7, 34.04], [-2.53, 1.41, 48.39], [-2.53, 2.9, 48.61], [-1.18, 3.46, 47.99], [-1.18, 0.72, 47.93], [-1.18, 1.28, 46.3], [-1.18, 2.93, 46.33], [-2.53, 3.46, 45.58], [-2.53, 0.72, 45.58], [-2.53, 1.27, 44.02], [-2.53, 2.93, 44.03], [-1.18, 3.47, 43.25], [-1.18, 0.73, 43.25], [-1.18, 1.27, 41.7], [-1.18, 2.93, 41.7], [-2.53, 3.47, 40.93], [-2.53, 0.73, 40.93], [-2.53, 1.27, 39.38], [-2.53, 2.93, 39.38], [-1.18, 3.47, 38.61], [-1.18, 0.73, 38.61], [-1.18, 1.26, 37.04], [-1.18, 2.93, 37.04], [-10.64, 3.49, 36.32], [-10.64, 0.72, 36.3], [-2.53, 1.25, 34.65], [-2.53, 2.92, 34.68], [-1.18, 3.59, 34.18], [-1.18, 0.68, 34.02], [-5.23, 1.41, 48.39], [-5.23, 2.9, 48.61], [-3.88, 3.46, 47.99], [-3.88, 0.72, 47.93], [-3.88, 1.28, 46.3], [-3.88, 2.93, 46.33], [-5.23, 3.46, 45.58], [-5.23, 0.72, 45.58], [-5.23, 1.27, 44.02], [-5.23, 2.93, 44.03], [-3.88, 3.47, 43.25], [-3.88, 0.73, 43.25], [-3.88, 1.27, 41.7], [-3.88, 2.93, 41.7], [-5.23, 3.47, 40.93], [-5.23, 0.73, 40.93], [-5.23, 1.27, 39.38], [-5.23, 2.93, 39.38], [-3.88, 3.47, 38.61], [-3.88, 0.73, 38.61], [-3.88, 1.26, 37.04], [-3.88, 2.93, 37.04], [-2.53, 3.49, 36.31], [-2.53, 0.72, 36.3], [-5.23, 1.26, 34.66], [-5.23, 2.93, 34.69], [-3.88, 3.6, 34.18], [-3.88, 0.69, 34.03], [-7.94, 1.41, 48.39], [-7.93, 2.9, 48.61], [-6.58, 3.46, 47.99], [-6.58, 0.72, 47.93], [-6.58, 1.28, 46.3], [-6.58, 2.93, 46.33], [-7.93, 3.46, 45.58], [-7.93, 0.72, 45.58], [-7.93, 1.27, 44.02], [-7.93, 2.93, 44.03], [-6.58, 3.47, 43.25], [-6.58, 0.73, 43.25], [-6.58, 1.27, 41.7], [-6.58, 2.93, 41.7], [-7.93, 3.47, 40.93], [-7.93, 0.73, 40.93], [-7.93, 1.27, 39.38], [-7.93, 2.93, 39.38], [-6.58, 3.47, 38.61], [-6.58, 0.73, 38.61], [-6.58, 1.26, 37.05], [-6.58, 2.93, 37.05], [-5.23, 3.49, 36.32], [-5.23, 0.72, 36.3], [-7.94, 1.26, 34.66], [-7.93, 2.94, 34.69], [-6.58, 3.61, 34.2], [-6.58, 0.71, 34.04]], "largest_force_eV_per_A": 0.052}, "run_times": ["structure search with the learned potential PET-MAD and D3 (172 atoms): 439 s on 16 vCPUs (AMD EPYC).", "r²SCAN+rVV10 potentials and edges of a bulk crystal in our DFT code, 2 runs (4 to 8 atoms): 3 to 6 s each on 16 vCPUs (AMD EPYC, Intel Xeon).", "HSE06 band edges of a bulk crystal in our DFT code, 2 runs (4 to 8 atoms): 4 to 6 s each on 16 vCPUs (AMD EPYC).", "r²SCAN+rVV10 relaxation of a slab in our DFT code, 3 runs (60 to 172 atoms): 49 to 453 s each on 16 vCPUs (AMD EPYC).", "r²SCAN+rVV10 single point of a slab in our DFT code, 3 runs (60 to 172 atoms): 30 to 102 s each on 16 vCPUs (AMD EPYC)."]}